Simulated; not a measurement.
{"formula": "Na2PoO2(OH)4", "space_group": "C2/c", "property": "effective masses", "method": {"name": "r²SCAN+rVV10 without spin–orbit coupling or phonons, as the bare bands' conductivity masses, averaged over each edge's carriers at 300 K", "program": "The DFT code and BoltzTraP2 26.3.1"}, "notes": ["The layers lie in the ab plane.", "A carrier's mass is the harmonic mean over directions.", "The distance to the next band is the least at one k-point, among the states within 0.1 eV of the edge.", "Spin–orbit coupling on its heavy atoms can change the masses markedly.", "Values are capped at 50 mₑ. A heavier mass is only rough, and the interpolation's noise can make it far too light.", "The remaining notes are on the crystal's structure and ground state.", "Nearly all the compounds of Po from which the hull is built are copies of like elements' compounds, so a missing competing phase is likelier than usual."], "caution": "Some of these results are doubtful; see the notes after them.", "values": {"electron_mass_mₑ": 0.68, "electron_masses_by_direction_mₑ": {"along a": 0.65, "normal to the ab plane": 0.68, "along b": 0.71}, "electron_mass_within_layers_mₑ": 0.68, "electron_density_of_states_mass_mₑ": 0.65, "effective_density_of_conduction_states_at_300_K_per_cm3": 1.3e+19, "conduction_bottom_at": "Γ", "distance_to_the_next_conduction_band_eV": 0.87, "hole_mass_mₑ": 13, "hole_masses_by_direction_mₑ": {"at 20° from c": 5.3, "at 20° from the normal to the bc plane": 31, "along b": "over 50"}, "hole_mass_within_layers_mₑ": 27, "hole_density_of_states_mass_mₑ": 18, "effective_density_of_valence_states_at_300_K_per_cm3": 1.9e+21, "valence_top_at": "Γ", "distance_to_the_next_valence_band_eV": 0.0}, "structure": {"cell": {"a": 5.885, "b": 10.284, "c": 9.129, "beta": 94.92}, "sites": [["Na", "4e", 0, 0.1364, 0.25], ["Na", "4e", 0, 0.7982, 0.25], ["Po", "4e", 0, 0.4776, 0.25], ["O", "8f", 0.1246, 0.3239, 0.1279], ["O", "8f", 0.1309, 0.3904, 0.6232], ["O", "8f", 0.1851, 0.0362, 0.6262], ["H", "8f", 0.0563, 0.3399, 0.0263], ["H", "8f", 0.2237, 0.0541, 0.5244]], "relaxed_in": "r²SCAN+rVV10", "starting_structure": "a guess, made by putting other elements into another crystal's structure, with its cell estimated from like compounds, by learned potentials and a fit to DFT's volumes"}, "ground_state": {"method": "r²SCAN+rVV10", "program": "dft", "energy_above_hull_meV_per_atom": 15, "magnetic_order": "none"}, "notes_on_the_results": {"notes": ["Holes, whose edge lies at Γ: 5.32 mₑ at 20° from c, 30.9 at 20° from the normal to the bc plane and 71 along b, with a harmonic mean of 12.8. Within the layers the mass runs from 16.9 mₑ along a to 71 along b, with a harmonic mean of 27.3, or 25.3 with the heavier counted as 50. Their density-of-states mass, with all bands and valleys, is 17.6 mₑ. At the edge's own wavevector, the next band lies 0.16 eV lower. Among the states within 0.1 eV of the edge, that vertical distance falls to zero.", "The remaining notes are on the crystal's structure and ground state.", "Spin–orbit coupling narrows the gap in r²SCAN+rVV10 little, if at all. In our tests on such compounds of Pb, Bi or Po, that gap was typically 20 to 30% narrower than HSE06's, which may itself be too wide."], "on_the_method": {"known_error": "We have no test on bands as narrow as its holes', whose masses depend strongly on the functional, and whose real carriers often hop as small polarons, while in our tests the electrons' masses of 12 semiconductors were 8% off HSE06's."}}, "run_times": {"this_property": ["r²SCAN+rVV10 single point with band energies, 5 runs (26 atoms, 40 k-points): from 13 s (bands at 60 k-points) to 56 s (bands at 320 k-points) on 16 vCPUs (Intel Xeon), summing to 3.1 min.", "r²SCAN+rVV10 single point with band energies (26 atoms, 40 k-points, bands at 1 k-point): 41 s on 4 vCPUs (Intel Xeon).", "BoltzTraP2, band interpolation and Boltzmann transport (26 atoms, 7 bands, 399 irreducible k-points): 6 s on 4 vCPUs (Intel Xeon).", "Together these used 54 vCPU-minutes."]}}